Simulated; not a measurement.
{"series": "Paramagnetic pairs with Al on a site of Zr in Hf₀.₅Zr₀.₅O₂ in hafnia's polar orthorhombic form, with Hf and Zr in alternate (001) planes, at the charge +2", "what_changes": "its partner (a small v is a vacancy)", "about": "These values are gathered from the members' own records, and the series may have further members that aren't given here. A pair of members is compared in the methods that have both. The methods disagree on it if two put it in opposite orders, each by more than any stated margin, and it's otherwise too close to tell if one is within that margin. Signs are counted likewise. A percentage is null where the mean size is within the margin. Agreement between methods doesn't show that they're right.", "quantities": [{"quantity": "the principal hyperfine coupling of ¹⁷⁷Hf, for the shell and along the axis where it's largest in HSE06, in MHz", "methods_and_checks": ["These are calculated by DFT in VASP, in HSE06, a dielectric-dependent PBE0, r²SCAN and PBEsol, all at HSE06's static structure, with no spin–orbit coupling. Even in the hybrids, a small isotropic part can be off by tens of per cent or more for that reason, as each record's tests on radicals show. Each cell has one k-point. For the same spin density a coupling goes as 1/S. Against measured couplings, HSE06's median error in size was 7% for nuclei other than transition-metal guests' own, which passed our check, and 39% for those, which missed it: d³ and d⁵ ions were too small, and the d⁷ and d⁸ ions of Co, Ni and Cu too large."], "members": [{"member": "W_Hf, S = 1/2", "note": "a small coupling of Zr is rough", "HSE06": -11.9, "DD-PBE0": -11.3, "r²SCAN": -11.7, "PBEsol": -9.85}, {"member": "v_O, S = 1/2", "note": "on site 4 of O's 4 kinds (2 Hf and 2 Zr at a mean 2.19 Å in the crystal); a small coupling of Zr is rough", "HSE06": -8.17, "DD-PBE0": -7.74, "r²SCAN": -8.18, "PBEsol": -6.96}], "agreement": {"margin": 1.0, "all methods": {"on_each_member's_sign": {"agree": 2, "disagree": 0}, "on_each_pair's_order": {"agree": 1, "disagree": 0}}, "DD-PBE0 against HSE06": {"on_each_member's_sign": {"agree": 2, "disagree": 0}, "on_each_pair's_order": {"agree": 1, "disagree": 0}, "mean_difference": 0.515, "mean_absolute_difference_as_percent_of_the_mean_size": 5.1, "mean_absolute_difference_in_changes_between_members_as_percent_of_their_mean_size": 4.6}, "r²SCAN against HSE06": {"on_each_member's_sign": {"agree": 2, "disagree": 0}, "on_each_pair's_order": {"agree": 1, "disagree": 0}, "mean_difference": 0.095, "mean_absolute_difference_as_percent_of_the_mean_size": 1.0, "mean_absolute_difference_in_changes_between_members_as_percent_of_their_mean_size": 5.6}, "PBEsol against HSE06": {"on_each_member's_sign": {"agree": 2, "disagree": 0}, "on_each_pair's_order": {"agree": 1, "disagree": 0}, "mean_difference": 1.63, "mean_absolute_difference_as_percent_of_the_mean_size": 16.2, "mean_absolute_difference_in_changes_between_members_as_percent_of_their_mean_size": 22.5}}}, {"quantity": "the principal hyperfine coupling of ¹⁷O, for the shell and along the axis where it's largest in HSE06, in MHz", "methods_and_checks": ["These are calculated by DFT in VASP, in HSE06, a dielectric-dependent PBE0, r²SCAN and PBEsol, all at HSE06's static structure, with no spin–orbit coupling. Even in the hybrids, a small isotropic part can be off by tens of per cent or more for that reason, as each record's tests on radicals show. Each cell has one k-point. For the same spin density a coupling goes as 1/S. Against measured couplings, HSE06's median error in size was 7% for nuclei other than transition-metal guests' own, which passed our check, and 39% for those, which missed it: d³ and d⁵ ions were too small, and the d⁷ and d⁸ ions of Co, Ni and Cu too large."], "members": [{"member": "W_Hf, S = 1/2", "note": "a small coupling of Zr is rough", "HSE06": -283.0, "DD-PBE0": -272.0, "r²SCAN": -306.0, "PBEsol": -206.0}, {"member": "v_O, S = 1/2", "note": "on site 4 of O's 4 kinds (2 Hf and 2 Zr at a mean 2.19 Å in the crystal); a small coupling of Zr is rough", "HSE06": -288.0, "DD-PBE0": -277.0, "r²SCAN": -312.0, "PBEsol": -209.0}], "agreement": {"margin": 1.0, "all methods": {"on_each_member's_sign": {"agree": 2, "disagree": 0}, "on_each_pair's_order": {"agree": 1, "disagree": 0}}, "DD-PBE0 against HSE06": {"on_each_member's_sign": {"agree": 2, "disagree": 0}, "on_each_pair's_order": {"agree": 1, "disagree": 0}, "mean_difference": 11.0, "mean_absolute_difference_as_percent_of_the_mean_size": 3.9, "mean_absolute_difference_in_changes_between_members_as_percent_of_their_mean_size": 0.0}, "r²SCAN against HSE06": {"on_each_member's_sign": {"agree": 2, "disagree": 0}, "on_each_pair's_order": {"agree": 1, "disagree": 0}, "mean_difference": -23.5, "mean_absolute_difference_as_percent_of_the_mean_size": 8.2, "mean_absolute_difference_in_changes_between_members_as_percent_of_their_mean_size": 20.0}, "PBEsol against HSE06": {"on_each_member's_sign": {"agree": 2, "disagree": 0}, "on_each_pair's_order": {"agree": 1, "disagree": 0}, "mean_difference": 78.0, "mean_absolute_difference_as_percent_of_the_mean_size": 27.3, "mean_absolute_difference_in_changes_between_members_as_percent_of_their_mean_size": 40.0}}}, {"quantity": "the principal hyperfine coupling of ⁹¹Zr, for the shell and along the axis where it's largest in HSE06, in MHz", "methods_and_checks": ["These are calculated by DFT in VASP, in HSE06, a dielectric-dependent PBE0, r²SCAN and PBEsol, all at HSE06's static structure, with no spin–orbit coupling. Even in the hybrids, a small isotropic part can be off by tens of per cent or more for that reason, as each record's tests on radicals show. Each cell has one k-point. For the same spin density a coupling goes as 1/S. Against measured couplings, HSE06's median error in size was 7% for nuclei other than transition-metal guests' own, which passed our check, and 39% for those, which missed it: d³ and d⁵ ions were too small, and the d⁷ and d⁸ ions of Co, Ni and Cu too large."], "members": [{"member": "W_Hf, S = 1/2", "note": "a small coupling of Zr is rough", "HSE06": 4.89, "DD-PBE0": 4.79, "r²SCAN": 5.05, "PBEsol": 4.86}, {"member": "v_O, S = 1/2", "note": "on site 4 of O's 4 kinds (2 Hf and 2 Zr at a mean 2.19 Å in the crystal); a small coupling of Zr is rough", "HSE06": 5.13, "DD-PBE0": 4.75, "r²SCAN": 5.09, "PBEsol": 4.89}], "agreement": {"margin": 1.0, "all methods": {"on_each_member's_sign": {"agree": 2, "disagree": 0}, "on_each_pair's_order": {"agree": 0, "disagree": 0, "too_close_to_tell": 1}}, "DD-PBE0 against HSE06": {"on_each_member's_sign": {"agree": 2, "disagree": 0}, "on_each_pair's_order": {"agree": 0, "disagree": 0, "too_close_to_tell": 1}, "mean_difference": -0.24, "mean_absolute_difference_as_percent_of_the_mean_size": 4.8, "mean_absolute_difference_in_changes_between_members_as_percent_of_their_mean_size": null}, "r²SCAN against HSE06": {"on_each_member's_sign": {"agree": 2, "disagree": 0}, "on_each_pair's_order": {"agree": 0, "disagree": 0, "too_close_to_tell": 1}, "mean_difference": 0.06, "mean_absolute_difference_as_percent_of_the_mean_size": 2.0, "mean_absolute_difference_in_changes_between_members_as_percent_of_their_mean_size": null}, "PBEsol against HSE06": {"on_each_member's_sign": {"agree": 2, "disagree": 0}, "on_each_pair's_order": {"agree": 0, "disagree": 0, "too_close_to_tell": 1}, "mean_difference": -0.135, "mean_absolute_difference_as_percent_of_the_mean_size": 2.7, "mean_absolute_difference_in_changes_between_members_as_percent_of_their_mean_size": null}}}]}